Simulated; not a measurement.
{"series": "Adsorption of CO2 on monoclinic HfO₂(-111)", "what_changes": "how the surface is ended", "about": "These values are gathered from the members' own records, and the series may have further members that aren't given here. A pair of members is compared in the methods that have both. The methods disagree on it if two put it in opposite orders, each by more than any stated margin, and it's otherwise too close to tell if one is within that margin. Signs are counted likewise. A percentage is null where the mean size is within the margin. Agreement between methods doesn't show that they're right.", "quantities": [{"quantity": "adsorption energy, in eV", "methods_and_checks": ["Plane-wave PAW DFT, with one adsorbate in a periodic slab's cell. A learned potential proposed the poses, r²SCAN+rVV10 relaxed the best, and the other functionals took its lowest structure, which they relaxed again on metals and left as it was elsewhere, so another form may be lower in them. Each value is for the lowest structure found in which the adsorbate stays whole, counted from the clean slab and the free adsorbate, and is negative for binding. A member that reacted in every start, or in effect in its lowest structure, is missing. Reactions weren't searched for and no barrier was calculated, so a member with no remark on a lower product may be only metastable too. Members can also differ in their cell, as each one's coverage shows, and unlike surfaces in their slab's thickness and in how fully they're ended."], "members": [{"member": "bare monoclinic HfO₂(-111)", "note": "0.8 per nm²; O bonded to the surface's Hf at 2.20 Å", "r²SCAN+rVV10": -1.44, "rev-vdW-DF2": -1.08, "RPBE-D3": -0.54, "HSE06-D3": -1.42, "ωB97M-V": -1.52}, {"member": "chlorinated monoclinic HfO₂(-111), with 2.3 terminal Cl and 6.9 bridging Cl per nm²", "note": "0.8 per nm²; no bond to the surface; its class is unchecked against measurements", "r²SCAN+rVV10": -0.24, "rev-vdW-DF2": -0.19, "RPBE-D3": -0.2, "HSE06-D3": -0.24, "ωB97M-V": -0.25}, {"member": "fluorinated monoclinic HfO₂(-111), with 18.3 F per nm²", "note": "0.8 per nm²; O bonded to the surface's Hf at 2.63 Å; counted from a metastable form of the clean slab; its class is unchecked against measurements", "r²SCAN+rVV10": -0.37, "rev-vdW-DF2": -0.2, "RPBE-D3": -0.02, "HSE06-D3": -0.3, "ωB97M-V": -0.39}, {"member": "hydroxylated monoclinic HfO₂(-111), with 2.3 terminal OH and 2.3 bridging OH per nm²", "note": "0.8 per nm²; O bonded to the surface's Hf at 2.28 Å; the search also met a lower product of a reaction, at -1.22 eV in r²SCAN+rVV10; its class is unchecked against measurements", "r²SCAN+rVV10": -1.07, "rev-vdW-DF2": -0.7, "RPBE-D3": -0.17, "HSE06-D3": -1.05, "ωB97M-V": -1.05}, {"member": "hydroxylated monoclinic HfO₂(-111), with 2.3 terminal OH, 2.3 bridging OH and 2.3 H₂O per nm²", "note": "0.8 per nm²; O bonded to the surface's Hf at 2.12 Å, hydrogen-bonded; its class is unchecked against measurements", "r²SCAN+rVV10": -0.87, "rev-vdW-DF2": -0.55, "RPBE-D3": -0.08, "HSE06-D3": -0.91, "ωB97M-V": -0.79}], "agreement": {"margin": 0.05, "all methods": {"on_each_member's_sign": {"agree": 4, "disagree": 0, "too_close_to_tell": 1}, "on_each_pair's_order": {"agree": 7, "disagree": 2, "too_close_to_tell": 1}}, "rev-vdW-DF2 against r²SCAN+rVV10": {"on_each_member's_sign": {"agree": 5, "disagree": 0}, "on_each_pair's_order": {"agree": 9, "disagree": 0, "too_close_to_tell": 1}, "mean_difference": 0.254, "mean_absolute_difference_as_percent_of_the_mean_size": 31.8, "mean_absolute_difference_in_changes_between_members_as_percent_of_their_mean_size": 26.8}, "RPBE-D3 against r²SCAN+rVV10": {"on_each_member's_sign": {"agree": 4, "disagree": 0, "too_close_to_tell": 1}, "on_each_pair's_order": {"agree": 7, "disagree": 2, "too_close_to_tell": 1}, "mean_difference": 0.596, "mean_absolute_difference_as_percent_of_the_mean_size": 74.7, "mean_absolute_difference_in_changes_between_members_as_percent_of_their_mean_size": 73.2}, "HSE06-D3 against r²SCAN+rVV10": {"on_each_member's_sign": {"agree": 5, "disagree": 0}, "on_each_pair's_order": {"agree": 10, "disagree": 0}, "mean_difference": 0.014, "mean_absolute_difference_as_percent_of_the_mean_size": 3.8, "mean_absolute_difference_in_changes_between_members_as_percent_of_their_mean_size": 7.7}, "ωB97M-V against r²SCAN+rVV10": {"on_each_member's_sign": {"agree": 5, "disagree": 0}, "on_each_pair's_order": {"agree": 10, "disagree": 0}, "mean_difference": -0.002, "mean_absolute_difference_as_percent_of_the_mean_size": 5.3, "mean_absolute_difference_in_changes_between_members_as_percent_of_their_mean_size": 11.6}}}]}